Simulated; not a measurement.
{"property": "cleavage with guests", "host": "Cu", "host_structure": "fcc", "plane": "(1 1 1)", "guest": "Be on Cu sites", "coverage": "4.52 per nm², which is 1 in 4 of the plane's own cells", "series": ["The cleavage of fcc Cu on (1 1 1), with guests on Cu sites, 1 in 4 cells", "The cleavage of fcc Cu on (1 1 1), with Be on Cu sites"], "definition": "The guests lie in an ordered sheet at the cut. The work of separation is the energy to part the crystal at a cut, per unit area, and so is the sum of the two new faces' energies. The rigid one moves the two sides apart with no atom relaxed, and the traction is its slope with the opening. The relaxed work's change for each guest is the guest's energy on the new face less that in the crystal, which is the segregation energy in Rice and Wang's theory of embrittlement. A negative one weakens the crystal. The number of guests is fixed, as in a fast fracture, and every cell is neutral. The relaxed work takes them from their lowest form in the crystal to their lowest on a face, and the rigid one parts the crystal as it has relaxed around them. The rigid values are those of one cut. The cut one layer further along, or one that leaves the guests on the other half, can be weaker. Other defects of the same atoms in the crystal, such as an interstitial guest beside a vacancy, weren't searched, and may be lower. The z axis is the plane's normal, so a slab's upper face is (1 1 1).", "method": "r²SCAN in VASP 6.6.1 (a patched build), on 28 sites that are 14.4 Å thick, in a cell of 5.05 × 5.05 Å at 60°, with about 12.5 Å of vacuum once they're apart. The learned potential PET-MAD ranked the plane's cuts, of which r²SCAN's lowest was taken, and searched the clean faces for a reconstruction in this cell. It then relaxed the guest from the faces' outermost Cu sites, and from each sort of Cu site in the crystal, in 22 relaxations. r²SCAN relaxed the lowest forms, and every value and structure here is DFT's. In the crystal the plane's lattice and the cell's lean were held, and its height relaxed on the coarser mesh, so the traction at no opening isn't quite zero. The guest was given no moment of its own in its relaxations. Proposed forms in which a layer peels off, or a whole dense plane of a clean face slides onto other sites, were left out, since in a metastable crystal they begin another phase. The slab's middle, with 4 of its atoms, was held as in the crystal. The rest was relaxed on 36 k-points, and the energy is on 108 k-points, with Methfessel–Paxton smearing of 0.3 eV and, where its faces differ, a dipole correction. A relaxation had that only if the slab has a gap and its two vacuum levels differ by over 1 eV. The closed cell has the same points in the plane, and its cut was opened by lengthening its third vector, with fewer points along that as it opens, which can move the curve's tail by up to 3% of the work. All values are from plane waves to 600 eV and the PAW datasets Cu_GW and Be. Stresses were corrected for the basis's Pulay stress. The clean cells were run without spin. PBEsol, RPBE and r²SCAN+rVV10 repeated the key energies, and the traction at r²SCAN's peak, as single points on its structures, strained to their own lattices, but for r²SCAN+rVV10, which is on r²SCAN's. The other functionals had the starting moments of r²SCAN's magnetic states, and tried no others. Bader's charges are from critic2. Neighbours are listed out to 3.08 Å, or to 1.22 times the nearest one's distance if that is more, and gaps are those on the k-mesh. There is no spin–orbit coupling, zero-point motion or temperature.", "known_errors": "On the cases calculated so far, the main method missed its check against published measurements, most of them taken from abstracts or at second hand: against solutes' measured enthalpies of segregation to elements' surfaces, the sign was right in 63 of 69. The size was off by 85% (0.33 eV) at the median of 30, and typically 1.7 times the measured one, and the order was right in 87% of the pairs whose measurements differ by over 30%. In a few tests, a finer k-mesh, a thicker slab or single points in a second code, our DFT code, moved a guest's change in the relaxed work by about 0.01 eV, or under 1% of its cell's work. A harder search of 9 random cases moved none by over 0.01 eV. Those forms are included, but a face, or a guest on a site, may have a lower one too. The changes in the rigid work and the traction depend far more on the guest's form, and on how it lies to the cut: with N in AlN, two equally low forms give the first as 0.0 and −1.0 eV. ", "change_in_the_relaxed_work_eV_per_guest": {"r2SCAN": 0.11, "PBEsol": 0.12, "RPBE": 0.19, "r2SCAN+rVV10": 0.06}, "agreement_on_that_change": "The methods agree on the sign. They span 0.13 eV, or 108% of their mean size.", "change_in_the_relaxed_work_percent": {"r2SCAN": 2.4, "PBEsol": 2.6, "RPBE": 5.8, "r2SCAN+rVV10": 1.1}, "change_in_the_rigid_work_eV_per_guest": {"r2SCAN": 0.15, "PBEsol": 0.17, "RPBE": 0.26, "r2SCAN+rVV10": 0.11}, "change_in_the_peak_traction_percent": {"r2SCAN": 4.1, "PBEsol": 2.7, "RPBE": 6.5, "r2SCAN+rVV10": 2.9}, "agreement_on_the_traction's_change": "The methods agree on the sign. They span 3.8 percentage points, or 94% of their mean size.", "relaxed_work_of_separation_J_per_m2": {"with_guests": {"r2SCAN": 3.22, "PBEsol": 3.37, "RPBE": 2.35, "r2SCAN+rVV10": 3.77}, "clean": {"r2SCAN": 3.14, "PBEsol": 3.29, "RPBE": 2.22, "r2SCAN+rVV10": 3.72}}, "peak_traction_GPa": {"with_guests": {"r2SCAN": 23.2, "PBEsol": 24.3, "RPBE": 18.5, "r2SCAN+rVV10": 24.7}, "clean": {"r2SCAN": 22.2, "PBEsol": 23.7, "RPBE": 17.3, "r2SCAN+rVV10": 24.0}}, "cut": {"bonds_broken_in_the_cell": "12 Cu–Cu of 2.53 Å", "outermost_atoms": "4 Cu on both faces", "gap_between_its_atomic_planes_ang": 2.06}, "perfect_crystal_r2SCAN": {"space_group": "Fm-3m (225)", "conventional_cell_to_which_the_indices_refer": {"a_ang": 3.573}, "atoms": [{"element": "Cu", "neighbours_ang": "12 Cu at 2.527", "bader_charge_e": 0.0}]}, "guest_in_the_crystal_r2SCAN": {"distance_from_the_cut's_middle_ang": 1.01, "neighbours_ang": "6 Cu at 2.476, 6 Cu at 2.527", "bader_charge_e": 1.15, "expansion_along_the_normal_on_the_coarser_mesh_ang": -0.06, "that_on_the_finer_mesh_estimated_from_its_remaining_stress_ang": -0.09, "starts_on_the_coarser_mesh": [{"start": "one of the search's", "ended": "as the one given"}], "structure": {"cell_ang": [[5.053, 0.0, 0.0], [2.527, 4.376, 0.0], [-2.527, -1.459, 14.378]], "atoms_ang": ["Cu 1.263 0.729 1.028", "Cu 2.529 1.460 3.070", "Cu 3.790 2.188 5.135", "Cu 5.054 2.918 7.194", "Cu 6.317 3.647 9.268", "Cu 7.594 4.384 11.339", "Cu 2.541 2.910 0.985", "Cu 3.790 3.644 3.070", "Cu 5.054 4.376 5.130", "Cu 6.317 5.105 7.194", "Cu 7.583 5.834 9.254", "Cu 8.844 6.549 11.339", "Cu 10.107 7.294 13.351", "Cu 3.790 0.745 0.985", "Cu 5.051 1.460 3.070", "Cu 6.317 2.189 5.130", "Cu 7.579 2.918 7.194", "Cu 8.844 3.650 9.254", "Cu 10.093 4.384 11.339", "Cu 11.370 5.106 13.351", "Cu 5.040 2.910 0.985", "Cu 6.317 3.647 3.056", "Cu 7.579 4.376 5.130", "Cu 8.844 5.106 7.189", "Cu 10.104 5.834 9.254", "Cu 11.370 6.565 11.296", "Cu 12.634 7.294 13.351", "Be 8.844 5.106 13.351"]}}, "guest_on_a_face_r2SCAN": {"face": "upper", "height_over_the_host's_outermost_atom_ang": -0.15, "neighbours_ang": "3 Cu at 2.351, 6 Cu at 2.531", "bader_charge_e": 1.07, "work_function_eV": {"upper_face": 4.88, "lower_face": 4.84}, "starts_on_the_coarser_mesh": [{"start": "one of the search's", "ended": "as the one given"}], "structure": {"cell_ang": [[5.053, 0.0, 0.0], [2.527, 4.376, 0.0], [0.0, 0.0, 24.9]], "atoms_ang": ["Cu 1.264 0.729 6.290", "Cu 2.527 1.459 8.333", "Cu 3.791 2.188 10.382", "Cu 5.054 2.918 12.439", "Cu 6.317 3.647 14.509", "Cu 7.588 4.381 16.564", "Cu 2.527 2.918 6.290", "Cu 3.791 3.647 8.333", "Cu 5.054 4.376 10.383", "Cu 6.317 5.106 12.439", "Cu 7.582 5.835 14.504", "Cu 8.844 6.556 16.564", "Cu 10.109 7.293 18.570", "Cu 3.791 0.729 6.290", "Cu 5.054 1.459 8.333", "Cu 6.317 2.188 10.383", "Cu 7.581 2.918 12.439", "Cu 8.844 3.648 14.504", "Cu 10.100 4.381 16.564", "Cu 11.371 5.108 18.570", "Cu 5.054 2.918 6.290", "Cu 6.317 3.647 8.332", "Cu 7.580 4.376 10.383", "Cu 8.844 5.106 12.439", "Cu 10.106 5.835 14.504", "Cu 11.371 6.565 16.539", "Cu 12.632 7.293 18.570", "Be 8.844 5.106 18.415"]}}, "clean_slab_r2SCAN": {"work_function_eV": 4.85, "largest_move_from_the_crystal's_sites_ang": 0.03}, "rigid_opening_with_guests_r2SCAN": {"columns": ["opening_ang", "energy_J_per_m2", "traction_GPa"], "rows": ["0 | 0.0 | 0.5", "0.25 | 0.293 | 19.3", "0.45 | 0.729 | 23.1", "0.49 | 0.822 | 23.2", "0.65 | 1.187 | 22.2", "0.9 | 1.696 | 18.5", "1.4 | 2.419 | 10.9", "2.2 | 2.982 | 4.18", "apart | 3.259 | –"]}, "rigid_opening_clean_r2SCAN": {"columns": ["opening_ang", "energy_J_per_m2", "traction_GPa"], "rows": ["0 | 0.0 | -0.19", "0.25 | 0.274 | 18.7", "0.45 | 0.694 | 22.2", "0.65 | 1.133 | 21.2", "0.9 | 1.622 | 17.8", "1.4 | 2.318 | 10.5", "2.2 | 2.866 | 4.09", "apart | 3.148 | –"]}, "run_times": ["r²SCAN relaxation of the crystal, in VASP (1 atoms): 227 s on 16 vCPUs (AMD EPYC).", "a search of cuts and their faces on the learned potential PET-MAD (7 atoms): 66 s on 16 vCPUs (Intel Xeon).", "r²SCAN relaxation of a slab, in VASP (7 atoms): 104 s on 16 vCPUs (AMD EPYC).", "r²SCAN relaxation of a slab, from a shake, in VASP (7 atoms): 236 s on 16 vCPUs (AMD EPYC).", "a search of faces in a wider cell on the learned potential PET-MAD (28 atoms): 185 s on 16 vCPUs (AMD EPYC).", "r²SCAN relaxation of a slab, in VASP, 2 runs (28 atoms): 208 to 389 s each on 32 vCPUs (AMD EPYC).", "r²SCAN relaxation of a slab, from a shake, in VASP (28 atoms): 1,334 s on 32 vCPUs (AMD EPYC).", "a search of a guest's sites on the learned potential PET-MAD (28 atoms): 105 s on 16 vCPUs (Intel Xeon).", "r²SCAN single point of the closed cell, in VASP, 3 runs (28 atoms): 262 to 1,064 s each on 32 vCPUs (AMD EPYC, Intel Xeon).", "r²SCAN single point of a slab, in VASP, 4 runs (28 atoms): 342 to 851 s each on 32 vCPUs (AMD EPYC, Intel Xeon).", "r²SCAN single point of a partly opened cut, in VASP, 13 runs (28 atoms): 321 to 778 s each on 32 vCPUs (AMD EPYC, Intel Xeon).", "PBEsol relaxation of the crystal, in VASP (1 atoms): 38 s on 16 vCPUs (AMD EPYC).", "PBEsol single point of the closed cell, in VASP, 2 runs (28 atoms): 375 to 480 s each on 32 vCPUs (AMD EPYC, Intel Xeon).", "PBEsol single point of a slab, in VASP, 4 runs (28 atoms): 275 to 338 s each on 32 vCPUs (AMD EPYC).", "PBEsol single point of a partly opened cut, in VASP, 2 runs (28 atoms): 167 to 206 s each on 32 vCPUs (AMD EPYC, Intel Xeon).", "RPBE relaxation of the crystal, in VASP (1 atoms): 43 s on 16 vCPUs (AMD EPYC).", "RPBE single point of the closed cell, in VASP, 2 runs (28 atoms): 441 to 485 s each on 32 vCPUs (AMD EPYC).", "RPBE single point of a slab, in VASP, 4 runs (28 atoms): 289 to 417 s each on 32 vCPUs (AMD EPYC).", "RPBE single point of a partly opened cut, in VASP, 2 runs (28 atoms): 234 to 268 s each on 32 vCPUs (AMD EPYC, Intel Xeon).", "r²SCAN+rVV10 single point of the closed cell, in VASP, 2 runs (28 atoms): 553 to 982 s each on 32 vCPUs (AMD EPYC).", "r²SCAN+rVV10 single point of a slab, in VASP, 4 runs (28 atoms): 476 to 671 s each on 32 vCPUs (AMD EPYC, Intel Xeon).", "r²SCAN+rVV10 single point of a partly opened cut, in VASP, 2 runs (28 atoms): 475 to 586 s each on 32 vCPUs (AMD EPYC).", "r²SCAN relaxation of the crystal with its guest, in VASP (28 atoms): 426 s on 32 vCPUs (AMD EPYC)."]}